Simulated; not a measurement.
{"material": "R-3m BaNiF₆(10-10) on Ia-3 Sc₂O₃(100)", "family": "junctions of semiconductors and insulators", "design": {"substrate": "Sc2O3", "film": "BaNiF6", "fit": 1}, "method": "One abrupt interface between two stoichiometric slabs in vacuum, at 0 K, with the film strained to the substrate. Indices are on the axes of each space group's standard setting. Each crystal was relaxed beforehand in r²SCAN+rVV10 in VASP. The learned potential PET-MAD ranked its faces and endings, and with D3 chose the arrangement, and but for magnetic metals and some other magnets set the film's thinning and inner displacements and each slab's far face, which DFT holds as they are. r²SCAN+rVV10 in our DFT code (PAW, 480 eV, dipole correction) relaxed up to 6 Å on each side of the interface, and the same atoms of each slab alone, for up to three pairs of endings. The values are those of the pair with the highest work of separation less the cost of its two cuts, which is the potential's less what the bare slabs gain in DFT. Band edges are those of the unstrained bulk crystals in HSE06, plus any spin–orbit shift from r²SCAN in VASP, lined up by the atoms' potentials in each slab's middle, and followed to the interface along any field there.", "check_against_measurements": {"summary": "The valence offsets were compared with published measurements on 103 pairs, whatever face was measured, and the conduction offsets on 40, many of them derived from measured gaps. They were 0.91 and 0.93 eV off (root mean square). Half of the valence offsets were within 0.38 eV, but 19 missed by over 1 eV, and the worst by 3.9 eV. Sorted afterwards, those with a face that is said to be made neutral by a partly filled plane, or with a warning of a field, did no better than predicting no change, and those with a gap of over 6 eV were about 1.2 eV off. The work and the dipole are unchecked. About a fifth of the library was added after this comparison: most of its magnets, ordered alloys and semimetals, every crystal of over 24 atoms, and those with Pr, Nd or a noble gas.", "properties": {"valence offset": {"bar": "missed, with a mean error in a change of 0.92 eV, against a bar of 0.35 and 1.76 for predicting no change", "least_change_taken_as_resolved": "0.95 eV"}, "conduction offset": {"bar": "missed, with a mean error in a change of 0.70 eV, against a bar of 0.35 and 1.42 for predicting no change", "least_change_taken_as_resolved": "0.95 eV"}}}, "warnings": ["Only those faces of Sc₂O₃ that have small cells were tried, so it may have one of lower energy.", "Nothing tests how far the two crystals would react in time, or whether this interface could be grown. Other faces, endings or oxygen contents can give very different values."], "caution": "Some of these results are doubtful; see the notes after them.", "substrate": {"formula": "Sc2O3", "space_group": "Ia-3", "lattice_lengths_A": [9.841, 9.841, 9.841], "face": "(100)", "cells_in_the_ending": 1, "outer_planes_before_relaxing": "O₂, Sc₂ at 1.2 Å, Sc₂ at 1.5 Å, O₆ at 2.3 Å (the cut goes through a plane of O₈, and leaves it partly filled, with O₂)", "on_the_relaxed_bare_face": "each element's outermost atom lies at a depth of 0.0 Å for O and 1.1 Å for Sc", "hse06_gap_eV": 5.69, "r2scan_rvv10_gap_without_spin_orbit_coupling_eV": 4.42, "spin_orbit_coupling_included": false, "bare_ionisation_energy_eV": 7.9, "bare_electron_affinity_eV": 2.22}, "film": {"formula": "BaNiF6", "space_group": "R-3m", "lattice_lengths_A": [7.248, 7.248, 6.913], "face": "(10-10)", "cells_in_the_ending": 1, "outer_planes_before_relaxing": "F, F₂ at 0.7 Å, BaNi at 1.4 Å, F₃ at 2.1 Å (the cut goes through a plane of F₃, and leaves it partly filled, with F)", "on_the_relaxed_bare_face": "each element's outermost atom lies at a depth of 0.0 Å for F, 1.4 Å for Ni and 1.5 Å for Ba", "note": "The lattice lengths are the unstrained crystal's, and the bare levels the strained film's.", "hse06_gap_eV": 3.98, "r2scan_rvv10_gap_without_spin_orbit_coupling_eV": 2.13, "spin_orbit_coupling_included": true, "bare_ionisation_energy_eV": 10.67, "bare_electron_affinity_eV": 6.68}, "fit": "2 cells of BaNiF₆(10-10) on 1 of Sc₂O₃(100), with [1-213] along [001], in 96.9 Å² and 304 atoms; the film is strained by +0.7% and −4.0% in the plane and +2.3% along its normal", "values": {"valence_offset_eV": -1.36, "conduction_offset_eV": -3.06, "work_of_separation_J_per_m2": 1.05, "shortest_distance_across_A": 2.0, "interface_dipole_eV": 1.41, "alignment": "staggered (type II), with the lower conduction edge in BaNiF₆ and the higher valence edge in Sc₂O₃"}, "standard_errors": {"work_of_separation_J_per_m2": 0.04, "valence_offset_eV": 0.67, "conduction_offset_eV": 0.67, "interface_dipole_eV": 0.17, "shortest_distance_across_A": 0.07}, "definitions": {"valence_offset_eV": "The film's valence edge less the substrate's.", "conduction_offset_eV": "The film's conduction edge less the substrate's.", "work_of_separation_J_per_m2": "The energy to part the interface into two relaxed slabs, with the film still strained.", "shortest_distance_across_A": "The shortest distance between an atom of the substrate and one of the film.", "interface_dipole_eV": "How far joining raises the film's levels against the substrate's, from where a common vacuum level puts them.", "standard_errors": "Rough allowances for tied endings, a field in a slab, charge in r²SCAN's bands or a semimetal's gap on the k-mesh. They aren't statistical, and leave out the method's own error."}, "search": ["the learned potential PET-MAD, with D3's dispersion, relaxed 96 placings of 2 pairs of endings, and has a work of separation of 1.08 J/m² for this one", "Sc₂O₃ ends, before relaxing and in one cell of its face, in O₂, Sc₂ at 1.2 Å, Sc₂ at 1.5 Å, O₆ at 2.3 Å (the cut goes through a plane of O₈, and leaves it partly filled, with O₂)", "BaNiF₆ ends, before relaxing and in one cell of its face, in F, F₂ at 0.7 Å, BaNi at 1.4 Å, F₃ at 2.1 Å (the cut goes through a plane of F₃, and leaves it partly filled, with F)"], "other_endings": ["in the same DFT with Sc₂O₃ ending in O, Sc₂ at 1.2 Å, Sc₂ at 1.5 Å, O₇ at 2.3 Å (the cut goes through a plane of O₈, and leaves it partly filled, with O), which ranks 0.02 J/m² behind: valence offset −2.69 eV, conduction offset −4.40 eV, dipole +1.75 eV and work of separation 1.14 J/m², with a bare ionisation energy of 6.22 eV for Sc₂O₃ and F–Sc nearest across (its joined cell's furthest atom, of F, moved 1.68 Å; less sure, for a field in a slab, next to no gap in the joined cell and a rearranged joined cell)", "another pair of endings ties with the first, in this ranking or in the potential's alone, so its values could have come first"], "bonding": "shortest distance across 2.00 Å (F–Sc, the film's atom first); contacts within 1.17 times their covalent radii and 0.7 Å of both atoms' shortest: F–Sc 6.2 per nm² at 2.00–2.24 Å, Ba–O 1.0 per nm² at 2.49 Å", "structure": {"cell_A": [[9.841, 0.0, 0.0], [0.0, 9.841, 0.0], [0.0, 0.0, 56.0]], "symbols": "O O Sc Sc Sc Sc O O O O O O O O O O Sc Sc Sc Sc Sc Sc Sc Sc O O O O O O O O O O O O Sc Sc Sc Sc Sc Sc Sc Sc O O O O O O O O O O O O Sc Sc Sc Sc Sc Sc Sc Sc O O O O O O O O O O O O Sc Sc Sc Sc Sc Sc Sc Sc O O O O O O O O O O O O Sc Sc Sc Sc Sc Sc Sc Sc O O O O O O O O O O O O Sc Sc Sc Sc Sc Sc Sc Sc O O O O O O O O O O O O Sc Sc Sc Sc Sc Sc Sc Sc O O O O O O O O O O Sc Sc Sc Sc O O F F F Ba Ni F F F F F F Ba Ni F F F F F F Ba Ni F F F F F F Ba Ni F F F F F F Ba Ni F F F F F F Ba Ni F F F F F F Ba Ni F F F F F F Ba Ni F F F F F F Ba Ni F F F F F F Ba Ni F F F F F F Ba Ni F F F F F F Ba Ni F F F F F F Ba Ni F F F F F F Ba Ni F F F F F F Ba Ni F F F F F F Ba Ni F F F F F F Ba Ni F F F F F F Ba Ni F F F", "substrate_atoms": 160, "positions_from_the_learned_potential_A": [[8.49, 6.12, 6.82], [6.27, 3.73, 6.83], [5.44, 2.52, 7.98], [9.33, 7.32, 7.99], [2.46, 0.0, 8.39], [7.38, 4.93, 7.94], [1.29, 8.14, 8.67], [8.74, 3.51, 8.98], [6.02, 6.34, 8.98], [3.63, 1.71, 8.67], [8.37, 8.75, 8.98], [6.4, 1.09, 8.97], [6.05, 3.67, 9.5], [1.22, 0.99, 9.48], [8.71, 6.17, 9.5], [3.7, 8.85, 9.48], [7.26, 7.45, 10.15], [7.51, 2.39, 10.15], [2.5, 2.33, 10.35], [2.43, 7.51, 10.35], [5.04, 0.36, 10.25], [9.57, 4.61, 10.37], [9.73, 9.48, 10.25], [5.19, 5.23, 10.37], [8.82, 1.15, 11.23], [3.82, 3.74, 11.17], [5.95, 8.69, 11.23], [1.11, 6.1, 11.17], [3.43, 1.07, 11.55], [1.5, 8.77, 11.55], [6.5, 6.04, 11.63], [8.26, 3.8, 11.63], [3.78, 6.43, 11.48], [6.12, 1.5, 11.68], [8.65, 8.34, 11.68], [1.14, 3.41, 11.48], [2.46, 4.92, 12.3], [7.38, 9.84, 12.39], [9.48, 2.45, 12.72], [0.32, 7.38, 12.71], [5.28, 7.4, 12.72], [4.6, 2.46, 12.71], [7.38, 4.92, 13.12], [2.46, 0.0, 13.09], [6.09, 3.4, 13.78], [3.75, 8.32, 13.78], [1.17, 1.52, 13.78], [8.67, 6.44, 13.78], [6.44, 8.78, 13.88], [8.32, 1.07, 13.88], [3.4, 3.85, 13.88], [1.52, 5.99, 13.88], [1.07, 8.67, 14.23], [5.99, 6.09, 14.23], [3.85, 1.17, 14.23], [8.78, 3.75, 14.23], [2.46, 2.46, 15.17], [2.46, 7.38, 15.17], [7.38, 7.38, 15.17], [7.38, 2.46, 15.17], [0.0, 5.27, 15.17], [4.92, 9.49, 15.17], [4.92, 4.57, 15.17], [0.0, 0.35, 15.17], [3.85, 6.09, 16.11], [8.78, 8.67, 16.11], [1.07, 3.75, 16.11], [5.99, 1.17, 16.11], [8.32, 5.99, 16.46], [6.44, 3.85, 16.46], [1.52, 1.07, 16.46], [3.4, 8.78, 16.46], [8.67, 1.52, 16.56], [1.17, 6.44, 16.56], [3.75, 3.4, 16.56], [6.09, 8.32, 16.56], [7.38, 0.0, 17.28], [2.46, 4.92, 17.28], [4.57, 7.38, 17.63], [5.27, 2.46, 17.63], [0.35, 2.46, 17.63], [9.49, 7.38, 17.63], [2.46, 0.0, 17.98], [7.38, 4.92, 17.98], [1.17, 8.32, 18.7], [8.67, 3.4, 18.7], [6.09, 6.44, 18.7], [3.75, 1.52, 18.7], [1.52, 3.85, 18.8], [3.4, 5.99, 18.8], [8.32, 8.78, 18.8], [6.44, 1.07, 18.8], [5.99, 3.75, 19.15], [1.07, 1.17, 19.15], [8.78, 6.09, 19.15], [3.85, 8.67, 19.15], [7.38, 7.38, 20.09], [7.38, 2.46, 20.09], [2.46, 2.46, 20.09], [2.46, 7.38, 20.09], [4.92, 0.35, 20.09], [0.0, 4.57, 20.09], [0.0, 9.49, 20.09], [4.92, 5.27, 20.09], [8.78, 1.17, 21.03], [3.85, 3.75, 21.03], [5.99, 8.67, 21.03], [1.07, 6.09, 21.03], [3.4, 1.07, 21.38], [1.52, 8.78, 21.38], [6.44, 5.99, 21.38], [8.32, 3.85, 21.38], [3.75, 6.44, 21.49], [6.09, 1.52, 21.49], [8.67, 8.32, 21.49], [1.17, 3.4, 21.49], [2.46, 4.92, 22.16], [7.37, 9.83, 22.19], [9.52, 2.45, 22.57], [0.36, 7.39, 22.59], [5.23, 7.39, 22.6], [4.56, 2.44, 22.6], [7.36, 4.91, 22.98], [2.48, 9.83, 22.92], [6.06, 3.41, 23.79], [3.74, 8.32, 23.64], [1.19, 1.5, 23.56], [8.69, 6.4, 23.75], [6.42, 8.78, 23.7], [8.33, 1.05, 23.66], [3.35, 3.83, 23.64], [1.58, 6.02, 23.63], [1.05, 8.68, 24.03], [6.0, 6.09, 24.08], [3.91, 1.15, 24.05], [8.73, 3.72, 24.06], [2.55, 2.4, 25.12], [2.35, 7.46, 25.19], [7.33, 7.52, 24.95], [7.41, 2.26, 24.94], [0.24, 5.17, 24.86], [4.86, 9.47, 25.14], [4.66, 4.61, 24.96], [0.09, 0.37, 25.04], [3.78, 6.13, 25.88], [8.66, 8.79, 25.75], [1.08, 3.67, 25.87], [6.15, 1.03, 25.89], [1.53, 1.06, 26.23], [3.47, 8.73, 26.35], [8.7, 1.61, 26.37], [1.0, 6.33, 26.22], [3.78, 3.48, 26.28], [6.16, 8.2, 26.5], [7.49, 9.79, 26.94], [2.36, 4.93, 27.19], [4.29, 7.32, 27.52], [0.57, 2.32, 27.47], [1.66, 3.6, 28.45], [2.66, 6.63, 28.26], [9.4, 0.05, 49.18], [2.12, 4.29, 48.43], [8.74, 7.5, 48.53], [1.31, 1.74, 47.58], [8.67, 9.09, 47.79], [5.16, 0.75, 46.91], [0.49, 8.93, 47.12], [3.62, 5.8, 47.03], [2.82, 0.08, 46.26], [4.53, 8.21, 46.35], [7.97, 8.31, 46.31], [1.94, 7.3, 45.51], [4.43, 9.79, 45.53], [1.12, 1.57, 44.77], [6.05, 9.63, 44.83], [4.31, 1.52, 44.73], [3.67, 5.85, 44.08], [0.45, 9.04, 44.11], [3.68, 8.97, 44.12], [7.75, 8.19, 43.35], [0.36, 0.8, 43.35], [1.93, 7.27, 42.65], [1.97, 0.65, 42.62], [5.2, 7.32, 42.6], [9.42, 6.69, 41.94], [1.25, 4.94, 41.96], [9.45, 0.06, 41.92], [3.64, 9.0, 41.21], [1.18, 6.54, 41.21], [2.75, 3.17, 40.51], [2.79, 6.39, 40.48], [1.1, 8.14, 40.47], [5.32, 7.51, 39.8], [2.07, 0.84, 39.82], [0.43, 5.8, 39.78], [9.38, 9.82, 39.07], [2.0, 2.44, 39.07], [3.57, 8.91, 38.37], [3.61, 2.29, 38.34], [6.84, 8.96, 38.33], [1.21, 8.33, 37.66], [2.89, 6.58, 37.68], [1.25, 1.7, 37.64], [0.36, 5.72, 36.93], [2.82, 8.18, 36.93], [9.31, 9.73, 36.23], [4.43, 8.03, 36.2], [2.74, 9.78, 36.19], [2.03, 4.23, 35.52], [8.63, 7.4, 35.54], [2.07, 7.44, 35.5], [1.18, 1.6, 34.91], [8.56, 9.0, 34.79], [5.13, 0.81, 33.96], [0.32, 8.86, 34.01], [3.54, 5.68, 33.99], [2.75, 0.25, 33.12], [4.48, 8.26, 33.34], [7.78, 8.2, 33.39], [2.05, 7.39, 32.62], [4.42, 0.01, 32.53], [0.64, 1.68, 31.21], [6.04, 9.63, 31.89], [4.48, 1.58, 31.68], [3.6, 5.73, 30.61], [0.23, 9.03, 30.75], [3.7, 9.06, 31.1], [7.6, 7.92, 30.85], [9.55, 0.73, 30.0], [1.08, 0.72, 28.86], [5.26, 7.43, 29.43], [4.83, 5.21, 28.37], [4.48, 4.97, 49.18], [7.04, 9.21, 48.43], [3.82, 2.58, 48.53], [6.23, 6.66, 47.58], [3.75, 4.17, 47.79], [0.24, 5.67, 46.91], [5.41, 4.01, 47.12], [8.54, 0.88, 47.03], [7.75, 5.0, 46.26], [9.45, 3.29, 46.35], [3.05, 3.39, 46.31], [6.86, 2.38, 45.51], [9.35, 4.87, 45.53], [6.04, 6.49, 44.77], [1.13, 4.71, 44.83], [9.24, 6.44, 44.73], [8.59, 0.93, 44.08], [5.37, 4.11, 44.11], [8.6, 4.05, 44.12], [2.83, 3.27, 43.35], [5.28, 5.72, 43.35], [6.85, 2.35, 42.65], [6.89, 5.57, 42.62], [0.28, 2.4, 42.6], [4.5, 1.77, 41.94], [6.17, 0.02, 41.96], [4.53, 4.98, 41.92], [8.56, 4.08, 41.21], [6.1, 1.62, 41.21], [7.67, 8.09, 40.51], [7.71, 1.47, 40.48], [6.02, 3.22, 40.47], [0.39, 2.59, 39.8], [6.99, 5.76, 39.82], [5.35, 0.88, 39.78], [4.46, 4.9, 39.07], [6.92, 7.36, 39.07], [8.49, 3.99, 38.37], [8.53, 7.21, 38.34], [1.92, 4.04, 38.33], [6.14, 3.41, 37.66], [7.81, 1.66, 37.68], [6.17, 6.62, 37.64], [5.28, 0.8, 36.93], [7.74, 3.26, 36.93], [4.39, 4.81, 36.23], [9.35, 3.11, 36.2], [7.66, 4.86, 36.19], [6.96, 9.15, 35.52], [3.71, 2.48, 35.54], [6.99, 2.52, 35.5], [6.08, 6.52, 34.89], [3.63, 4.08, 34.79], [0.33, 5.73, 34.01], [5.24, 3.97, 34.02], [8.47, 0.76, 34.01], [7.8, 5.12, 33.25], [9.55, 3.32, 33.39], [2.88, 3.27, 33.38], [6.96, 2.52, 32.74], [9.45, 4.91, 32.6], [5.78, 6.23, 31.7], [1.25, 4.79, 31.92], [9.44, 6.49, 31.76], [8.11, 0.79, 31.03], [5.4, 3.96, 30.62], [8.73, 4.09, 31.2], [2.74, 3.15, 30.67], [5.31, 5.67, 30.07], [7.0, 5.66, 29.55], [8.99, 2.19, 29.09], [8.4, 9.52, 28.77]], "relaxed_positions_A": [[8.49, 6.12, 6.82], [6.27, 3.73, 6.83], [5.44, 2.52, 7.98], [9.33, 7.32, 7.99], [2.46, 0.0, 8.39], [7.38, 4.93, 7.94], [1.29, 8.14, 8.67], [8.74, 3.51, 8.98], [6.02, 6.34, 8.98], [3.63, 1.71, 8.67], [8.37, 8.75, 8.98], [6.4, 1.09, 8.97], [6.05, 3.67, 9.5], [1.22, 0.99, 9.48], [8.71, 6.17, 9.5], [3.7, 8.85, 9.48], [7.26, 7.45, 10.15], [7.51, 2.39, 10.15], [2.5, 2.33, 10.35], [2.43, 7.51, 10.35], [5.04, 0.36, 10.25], [9.57, 4.61, 10.37], [9.73, 9.48, 10.25], [5.19, 5.23, 10.37], [8.82, 1.15, 11.23], [3.82, 3.74, 11.17], [5.95, 8.69, 11.23], [1.11, 6.1, 11.17], [3.43, 1.07, 11.55], [1.5, 8.77, 11.55], [6.5, 6.04, 11.63], [8.26, 3.8, 11.63], [3.78, 6.43, 11.48], [6.12, 1.5, 11.68], [8.65, 8.34, 11.68], [1.14, 3.41, 11.48], [2.46, 4.92, 12.3], [7.38, 9.84, 12.39], [9.48, 2.45, 12.72], [0.32, 7.38, 12.71], [5.28, 7.4, 12.72], [4.6, 2.46, 12.71], [7.38, 4.92, 13.12], [2.46, 0.0, 13.09], [6.09, 3.4, 13.78], [3.75, 8.32, 13.78], [1.17, 1.52, 13.78], [8.67, 6.44, 13.78], [6.44, 8.78, 13.88], [8.32, 1.07, 13.88], [3.4, 3.85, 13.88], [1.52, 5.99, 13.88], [1.07, 8.67, 14.23], [5.99, 6.09, 14.23], [3.85, 1.17, 14.23], [8.78, 3.75, 14.23], [2.46, 2.46, 15.17], [2.46, 7.38, 15.17], [7.38, 7.38, 15.17], [7.38, 2.46, 15.17], [0.0, 5.27, 15.17], [4.92, 9.49, 15.17], [4.92, 4.57, 15.17], [0.0, 0.35, 15.17], [3.85, 6.09, 16.11], [8.78, 8.67, 16.11], [1.07, 3.75, 16.11], [5.99, 1.17, 16.11], [8.32, 5.99, 16.46], [6.44, 3.85, 16.46], [1.52, 1.07, 16.46], [3.4, 8.78, 16.46], [8.67, 1.52, 16.56], [1.17, 6.44, 16.56], [3.75, 3.4, 16.56], [6.09, 8.32, 16.56], [7.38, 0.0, 17.28], [2.46, 4.92, 17.28], [4.57, 7.38, 17.63], [5.27, 2.46, 17.63], [0.35, 2.46, 17.63], [9.49, 7.38, 17.63], [2.46, 0.0, 17.98], [7.38, 4.92, 17.98], [1.17, 8.32, 18.7], [8.67, 3.4, 18.7], [6.09, 6.44, 18.7], [3.75, 1.52, 18.7], [1.52, 3.85, 18.8], [3.4, 5.99, 18.8], [8.32, 8.78, 18.8], [6.44, 1.07, 18.8], [5.99, 3.75, 19.15], [1.07, 1.17, 19.15], [8.78, 6.09, 19.15], [3.85, 8.67, 19.15], [7.38, 7.38, 20.09], [7.38, 2.46, 20.09], [2.46, 2.46, 20.09], [2.46, 7.38, 20.09], [4.92, 0.35, 20.09], [0.0, 4.57, 20.09], [0.0, 9.49, 20.09], [4.92, 5.27, 20.09], [8.78, 1.17, 21.03], [3.85, 3.75, 21.03], [5.99, 8.67, 21.03], [1.07, 6.09, 21.03], [3.4, 1.07, 21.38], [1.52, 8.78, 21.38], [6.44, 5.99, 21.38], [8.32, 3.85, 21.38], [3.75, 6.44, 21.49], [6.09, 1.52, 21.49], [8.67, 8.32, 21.49], [1.17, 3.4, 21.49], [2.46, 4.92, 22.15], [7.38, 9.84, 22.17], [9.53, 2.45, 22.54], [0.36, 7.39, 22.57], [5.25, 7.38, 22.55], [4.57, 2.44, 22.55], [7.39, 4.92, 22.96], [2.47, 9.83, 22.89], [6.1, 3.41, 23.77], [3.74, 8.32, 23.61], [1.2, 1.5, 23.57], [8.71, 6.4, 23.8], [6.43, 8.78, 23.69], [8.34, 1.06, 23.67], [3.35, 3.82, 23.62], [1.57, 5.99, 23.68], [1.07, 8.66, 24.04], [6.02, 6.09, 24.07], [3.91, 1.15, 24.02], [8.8, 3.74, 24.08], [2.56, 2.37, 25.09], [2.45, 7.49, 25.09], [7.33, 7.52, 24.93], [7.45, 2.28, 24.94], [0.24, 5.16, 24.9], [4.9, 9.52, 25.04], [4.7, 4.6, 24.88], [0.09, 0.36, 25.03], [3.83, 6.13, 25.85], [8.64, 8.78, 25.76], [1.14, 3.68, 25.89], [6.19, 1.02, 25.85], [1.54, 1.04, 26.23], [3.51, 8.77, 26.28], [8.73, 1.6, 26.39], [1.1, 6.38, 26.34], [3.86, 3.44, 26.22], [6.13, 8.14, 26.51], [7.49, 9.81, 26.95], [2.49, 4.73, 27.16], [4.4, 7.41, 27.34], [0.59, 2.23, 27.53], [1.72, 3.53, 28.45], [1.85, 6.71, 27.55], [9.14, 0.19, 49.22], [1.85, 4.43, 48.48], [8.47, 7.63, 48.57], [1.04, 1.87, 47.63], [8.4, 9.22, 47.83], [4.89, 0.88, 46.95], [0.22, 9.06, 47.16], [3.35, 5.93, 47.07], [2.56, 0.21, 46.3], [4.26, 8.35, 46.39], [7.7, 8.45, 46.35], [1.67, 7.43, 45.55], [4.16, 9.92, 45.57], [0.85, 1.7, 44.81], [5.79, 9.76, 44.87], [4.05, 1.65, 44.77], [3.4, 5.98, 44.13], [0.18, 9.17, 44.15], [3.41, 9.1, 44.16], [7.48, 8.32, 43.39], [0.09, 0.93, 43.39], [1.66, 7.4, 42.69], [1.7, 0.78, 42.66], [4.93, 7.45, 42.65], [9.15, 6.82, 41.98], [0.98, 5.07, 42.0], [9.18, 0.19, 41.96], [3.37, 9.13, 41.25], [0.91, 6.67, 41.25], [2.48, 3.3, 40.55], [2.52, 6.52, 40.52], [0.83, 8.28, 40.51], [5.05, 7.64, 39.84], [1.8, 0.97, 39.86], [0.16, 5.93, 39.82], [9.11, 9.95, 39.11], [1.73, 2.57, 39.11], [3.3, 9.04, 38.41], [3.34, 2.42, 38.38], [6.57, 9.1, 38.37], [0.95, 8.46, 37.7], [2.62, 6.71, 37.72], [0.98, 1.83, 37.68], [0.09, 5.85, 36.97], [2.55, 8.31, 36.97], [9.04, 9.86, 36.27], [4.16, 8.16, 36.24], [2.47, 9.92, 36.23], [1.77, 4.36, 35.56], [8.36, 7.53, 35.58], [1.8, 7.57, 35.54], [0.9, 1.73, 34.89], [8.29, 9.13, 34.83], [4.92, 0.93, 34.09], [0.05, 9.0, 34.08], [3.27, 5.81, 34.06], [2.53, 0.36, 33.31], [4.23, 8.38, 33.48], [7.52, 8.33, 33.43], [1.76, 7.54, 32.65], [4.18, 0.13, 32.68], [0.57, 1.63, 31.45], [5.8, 9.78, 32.0], [4.21, 1.72, 31.84], [3.16, 5.95, 30.73], [0.0, 9.01, 30.85], [3.45, 9.2, 31.27], [7.29, 8.05, 30.84], [9.45, 0.76, 30.12], [1.0, 0.69, 28.98], [4.81, 7.7, 29.35], [4.19, 5.45, 28.4], [4.21, 5.11, 49.22], [6.77, 9.35, 48.48], [3.55, 2.71, 48.57], [5.96, 6.8, 47.63], [3.48, 4.3, 47.83], [-0.03, 5.8, 46.95], [5.14, 4.14, 47.16], [8.27, 1.01, 47.07], [7.48, 5.13, 46.3], [9.18, 3.43, 46.39], [2.78, 3.53, 46.35], [6.59, 2.51, 45.55], [9.08, 5.0, 45.57], [5.77, 6.62, 44.81], [0.86, 4.84, 44.87], [8.97, 6.57, 44.77], [8.32, 1.06, 44.13], [5.1, 4.25, 44.15], [8.34, 4.18, 44.16], [2.56, 3.4, 43.39], [5.01, 5.85, 43.39], [6.58, 2.48, 42.69], [6.62, 5.7, 42.66], [0.01, 2.53, 42.65], [4.23, 1.9, 41.98], [5.9, 0.15, 42.0], [4.26, 5.11, 41.96], [8.29, 4.21, 41.25], [5.83, 1.75, 41.25], [7.4, 8.22, 40.55], [7.44, 1.6, 40.52], [5.75, 3.35, 40.51], [0.12, 2.72, 39.84], [6.72, 5.89, 39.86], [5.08, 1.01, 39.82], [4.19, 5.03, 39.11], [6.65, 7.49, 39.11], [8.22, 4.12, 38.41], [8.26, 7.34, 38.38], [1.65, 4.17, 38.37], [5.87, 3.54, 37.7], [7.54, 1.79, 37.72], [5.9, 6.75, 37.68], [5.01, 0.93, 36.97], [7.47, 3.39, 36.97], [4.12, 4.94, 36.27], [9.08, 3.24, 36.24], [7.39, 4.99, 36.23], [6.69, 9.28, 35.56], [3.44, 2.61, 35.58], [6.72, 2.65, 35.54], [5.81, 6.66, 34.87], [3.37, 4.21, 34.84], [0.0, 5.85, 34.11], [4.98, 4.08, 34.08], [8.19, 0.9, 34.07], [7.49, 5.22, 33.31], [9.24, 3.44, 33.47], [2.61, 3.41, 33.45], [6.68, 2.63, 32.67], [9.15, 5.04, 32.69], [5.43, 6.48, 31.77], [0.96, 4.94, 32.03], [9.11, 6.63, 31.87], [7.97, 0.86, 31.11], [4.98, 4.1, 30.73], [8.47, 4.25, 31.27], [2.44, 3.25, 30.82], [4.85, 5.87, 30.16], [6.5, 5.84, 29.52], [9.01, 2.25, 29.18], [8.17, 9.56, 28.81]], "largest_force_eV_per_A": 0.074}, "notes_on_the_results": {"warnings": ["Sc₂O₃'s bare levels, and so the dipole, are those of its partly filled plane, and may be far from a real surface's. So may the line-up, where the crystals hardly bond.", "BaNiF₆'s bare levels, and so the dipole, are those of its partly filled plane, and may be far from a real surface's. So may the line-up, where the crystals hardly bond.", "The joined cell has next to no gap in r²SCAN, so the offsets depend on how the states there are filled.", "The joined cell has rearranged, moving an atom of O in Sc₂O₃ by 2.0 Å, and another search could end elsewhere."]}, "run_times": ["structure search with the learned potential PET-MAD and D3 (304 atoms): 2,384 s on 16 vCPUs (AMD EPYC).", "r²SCAN+rVV10 potentials and edges of a bulk crystal in our DFT code, 2 runs (8 to 40 atoms): 6 to 10 s each on 16 vCPUs (AMD EPYC, Intel Xeon).", "HSE06 band edges of a bulk crystal in our DFT code (40 atoms): 41 s on 60 vCPUs (AMD EPYC).", "HSE06 band edges of a bulk crystal in our DFT code (8 atoms): 9 s on 16 vCPUs (AMD EPYC).", "r²SCAN+rVV10 relaxation of a slab in our DFT code, 6 runs (144 to 304 atoms): 154 to 3,730 s each on 16 vCPUs (AMD EPYC, Intel Xeon).", "r²SCAN+rVV10 single point of a slab in our DFT code, 5 runs (144 to 304 atoms): 68 to 419 s each on 16 vCPUs (AMD EPYC)."]}